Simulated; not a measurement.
{"series": "The (001) films of NiSi (MnP type) with both faces ending in Si that, as cut, lies 0.59 Å above the next layer, of Ni", "what_changes": "the thickness", "about": "These values are gathered from the members' own records, and the series may have further members that aren't given here. A pair of members is compared in the methods that have both. The methods disagree on it if two put it in opposite orders, each by more than any stated margin, and it's otherwise too close to tell if one is within that margin. Signs are counted likewise. A percentage is null where the mean size is within the margin. Agreement between methods doesn't show that they're right.", "quantities": [{"quantity": "the ballistic conductance per area along [010], in 1/(fΩ m²)", "methods_and_checks": ["Plane-wave DFT in VASP, for perfect, free-standing cuts through the crystal, relaxed in r²SCAN in their shortest repeat, and scaled to each other method's lattice. Sizes are nominal. The ballistic conductance counts the open channels at 300 K, and isn't a resistivity. It hasn't been checked against measurements."], "members": [{"member": "0.56 nm, of Ni4Si4", "r²SCAN": 0.915, "PBEsol": 0.941, "RPBE": 0.911}, {"member": "0.84 nm, of Ni6Si6", "note": "It has moments in r²SCAN, unlike the bulk in these runs. r²SCAN tends to overestimate a metal's moments, so they may be too large or spurious. Only r²SCAN's values are of a state with spin, as the other methods' final runs have none, which is part of their spread. In r²SCAN two starts ended in different states of the spins, and this is the lowest that we found.", "r²SCAN": 0.592, "PBEsol": 0.648, "RPBE": 0.654}, {"member": "1.11 nm, of Ni8Si8", "r²SCAN": 0.535, "PBEsol": 0.549, "RPBE": 0.54}, {"member": "1.67 nm, of Ni12Si12", "note": "It has moments in r²SCAN, unlike the bulk in these runs. r²SCAN tends to overestimate a metal's moments, so they may be too large or spurious. Only r²SCAN's values are of a state with spin, as the other methods' final runs have none, which is part of their spread. In r²SCAN two starts ended in different states of the spins, and this is the lowest that we found.", "r²SCAN": 0.511, "PBEsol": 0.546, "RPBE": 0.535}, {"member": "3.06 nm, of Ni22Si22", "note": "It has moments in r²SCAN, unlike the bulk in these runs. r²SCAN tends to overestimate a metal's moments, so they may be too large or spurious. Only r²SCAN's values are of a state with spin, as the other methods' final runs have none, which is part of their spread. In r²SCAN two starts ended in different states of the spins, and this is the lowest that we found.", "r²SCAN": 0.506, "PBEsol": 0.521, "RPBE": 0.511}], "agreement": {"margin": 0.02, "all methods": {"on_each_member's_sign": {"agree": 5, "disagree": 0}, "on_each_pair's_order": {"agree": 8, "disagree": 0, "too_close_to_tell": 2}}, "PBEsol against r²SCAN": {"on_each_member's_sign": {"agree": 5, "disagree": 0}, "on_each_pair's_order": {"agree": 8, "disagree": 0, "too_close_to_tell": 2}, "mean_difference": 0.0292, "mean_absolute_difference_as_percent_of_the_mean_size": 4.8, "mean_absolute_difference_in_changes_between_members_as_percent_of_their_mean_size": 11.6}, "RPBE against r²SCAN": {"on_each_member's_sign": {"agree": 5, "disagree": 0}, "on_each_pair's_order": {"agree": 8, "disagree": 0, "too_close_to_tell": 2}, "mean_difference": 0.0184, "mean_absolute_difference_as_percent_of_the_mean_size": 3.3, "mean_absolute_difference_in_changes_between_members_as_percent_of_their_mean_size": 16.8}}}, {"quantity": "the ballistic conductance per area along [100], in 1/(fΩ m²)", "methods_and_checks": ["Plane-wave DFT in VASP, for perfect, free-standing cuts through the crystal, relaxed in r²SCAN in their shortest repeat, and scaled to each other method's lattice. Sizes are nominal. The ballistic conductance counts the open channels at 300 K, and isn't a resistivity. It hasn't been checked against measurements."], "members": [{"member": "0.56 nm, of Ni4Si4", "r²SCAN": 0.669, "PBEsol": 0.663, "RPBE": 0.616}, {"member": "0.84 nm, of Ni6Si6", "note": "It has moments in r²SCAN, unlike the bulk in these runs. r²SCAN tends to overestimate a metal's moments, so they may be too large or spurious. Only r²SCAN's values are of a state with spin, as the other methods' final runs have none, which is part of their spread. In r²SCAN two starts ended in different states of the spins, and this is the lowest that we found.", "r²SCAN": 0.401, "PBEsol": 0.49, "RPBE": 0.491}, {"member": "1.11 nm, of Ni8Si8", "r²SCAN": 0.443, "PBEsol": 0.435, "RPBE": 0.408}, {"member": "1.67 nm, of Ni12Si12", "note": "It has moments in r²SCAN, unlike the bulk in these runs. r²SCAN tends to overestimate a metal's moments, so they may be too large or spurious. Only r²SCAN's values are of a state with spin, as the other methods' final runs have none, which is part of their spread. In r²SCAN two starts ended in different states of the spins, and this is the lowest that we found.", "r²SCAN": 0.483, "PBEsol": 0.5, "RPBE": 0.476}, {"member": "3.06 nm, of Ni22Si22", "note": "It has moments in r²SCAN, unlike the bulk in these runs. r²SCAN tends to overestimate a metal's moments, so they may be too large or spurious. Only r²SCAN's values are of a state with spin, as the other methods' final runs have none, which is part of their spread. In r²SCAN two starts ended in different states of the spins, and this is the lowest that we found.", "r²SCAN": 0.533, "PBEsol": 0.545, "RPBE": 0.523}], "agreement": {"margin": 0.02, "all methods": {"on_each_member's_sign": {"agree": 5, "disagree": 0}, "on_each_pair's_order": {"agree": 8, "disagree": 1, "too_close_to_tell": 1}}, "PBEsol against r²SCAN": {"on_each_member's_sign": {"agree": 5, "disagree": 0}, "on_each_pair's_order": {"agree": 8, "disagree": 1, "too_close_to_tell": 1}, "mean_difference": 0.0208, "mean_absolute_difference_as_percent_of_the_mean_size": 5.2, "mean_absolute_difference_in_changes_between_members_as_percent_of_their_mean_size": 34.7}, "RPBE against r²SCAN": {"on_each_member's_sign": {"agree": 5, "disagree": 0}, "on_each_pair's_order": {"agree": 8, "disagree": 1, "too_close_to_tell": 1}, "mean_difference": -0.003, "mean_absolute_difference_as_percent_of_the_mean_size": 7.7, "mean_absolute_difference_in_changes_between_members_as_percent_of_their_mean_size": 50.2}}}, {"quantity": "the excess energy over the bulk and any surplus element, for the nominal surface, as a mean of both faces, in J/m²", "methods_and_checks": ["Plane-wave DFT in VASP, for perfect, free-standing cuts through the crystal, relaxed in r²SCAN in their shortest repeat, and scaled to each other method's lattice. Sizes are nominal. The ballistic conductance counts the open channels at 300 K, and isn't a resistivity. It hasn't been checked against measurements."], "members": [{"member": "0.56 nm, of Ni4Si4", "r²SCAN": 2.02, "PBEsol": 2.13, "RPBE": 1.64}, {"member": "0.84 nm, of Ni6Si6", "note": "It has moments in r²SCAN, unlike the bulk in these runs. r²SCAN tends to overestimate a metal's moments, so they may be too large or spurious. Only r²SCAN's values are of a state with spin, as the other methods' final runs have none, which is part of their spread. In r²SCAN two starts ended in different states of the spins, and this is the lowest that we found.", "r²SCAN": 2.06, "PBEsol": 2.17, "RPBE": 1.68}, {"member": "1.11 nm, of Ni8Si8", "r²SCAN": 2.05, "PBEsol": 2.15, "RPBE": 1.66}, {"member": "1.67 nm, of Ni12Si12", "note": "It has moments in r²SCAN, unlike the bulk in these runs. r²SCAN tends to overestimate a metal's moments, so they may be too large or spurious. Only r²SCAN's values are of a state with spin, as the other methods' final runs have none, which is part of their spread. In r²SCAN two starts ended in different states of the spins, and this is the lowest that we found.", "r²SCAN": 2.04, "PBEsol": 2.15, "RPBE": 1.66}, {"member": "3.06 nm, of Ni22Si22", "note": "It has moments in r²SCAN, unlike the bulk in these runs. r²SCAN tends to overestimate a metal's moments, so they may be too large or spurious. Only r²SCAN's values are of a state with spin, as the other methods' final runs have none, which is part of their spread. In r²SCAN two starts ended in different states of the spins, and this is the lowest that we found.", "r²SCAN": 2.05, "PBEsol": 2.16, "RPBE": 1.67}], "agreement": {"margin": 0.03, "all methods": {"on_each_member's_sign": {"agree": 5, "disagree": 0}, "on_each_pair's_order": {"agree": 1, "disagree": 0, "too_close_to_tell": 9}}, "PBEsol against r²SCAN": {"on_each_member's_sign": {"agree": 5, "disagree": 0}, "on_each_pair's_order": {"agree": 1, "disagree": 0, "too_close_to_tell": 9}, "mean_difference": 0.108, "mean_absolute_difference_as_percent_of_the_mean_size": 5.3, "mean_absolute_difference_in_changes_between_members_as_percent_of_their_mean_size": null}, "RPBE against r²SCAN": {"on_each_member's_sign": {"agree": 5, "disagree": 0}, "on_each_pair's_order": {"agree": 1, "disagree": 0, "too_close_to_tell": 9}, "mean_difference": -0.382, "mean_absolute_difference_as_percent_of_the_mean_size": 18.7, "mean_absolute_difference_in_changes_between_members_as_percent_of_their_mean_size": null}}}]}